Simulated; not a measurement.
{"series": "Paramagnetic pairs with a vacancy of Al in α-Al₂O₃, at the charge -2", "what_changes": "its partner (a small v is a vacancy)", "about": "These values are gathered from the members' own records, and the series may have further members that aren't given here. A pair of members is compared in the methods that have both. The methods disagree on it if two put it in opposite orders, each by more than any stated margin, and it's otherwise too close to tell if one is within that margin. Signs are counted likewise. A percentage is null where the mean size is within the margin. Agreement between methods doesn't show that they're right.", "quantities": [{"quantity": "the principal hyperfine coupling of ²⁷Al, for the shell and along the axis where it's largest in HSE06, in MHz", "methods_and_checks": ["These are calculated by DFT in VASP, in HSE06, a dielectric-dependent PBE0, r²SCAN and PBEsol, all at HSE06's static structure, with no spin–orbit coupling. Even in the hybrids, a small isotropic part can be off by tens of per cent or more for that reason, as each record's tests on radicals show. Each cell has one k-point. For the same spin density a coupling goes as 1/S. Against measured couplings, HSE06's median error in size was 7% for nuclei other than transition-metal guests' own, which passed our check, and 39% for those, which missed it: d³ and d⁵ ions were too small, and the d⁷ and d⁸ ions of Co, Ni and Cu too large."], "members": [{"member": "Ga_Al, S = 1/2", "HSE06": -27.0, "DD-PBE0": -27.5, "r²SCAN": -24.6, "PBEsol": -19.7}, {"member": "Zn_Al, S = 1", "HSE06": -12.4, "DD-PBE0": -12.8, "r²SCAN": -10.7, "PBEsol": -8.94}], "agreement": {"margin": 1.0, "all methods": {"on_each_member's_sign": {"agree": 2, "disagree": 0}, "on_each_pair's_order": {"agree": 1, "disagree": 0}}, "DD-PBE0 against HSE06": {"on_each_member's_sign": {"agree": 2, "disagree": 0}, "on_each_pair's_order": {"agree": 1, "disagree": 0}, "mean_difference": -0.45, "mean_absolute_difference_as_percent_of_the_mean_size": 2.3, "mean_absolute_difference_in_changes_between_members_as_percent_of_their_mean_size": 0.7}, "r²SCAN against HSE06": {"on_each_member's_sign": {"agree": 2, "disagree": 0}, "on_each_pair's_order": {"agree": 1, "disagree": 0}, "mean_difference": 2.05, "mean_absolute_difference_as_percent_of_the_mean_size": 10.4, "mean_absolute_difference_in_changes_between_members_as_percent_of_their_mean_size": 4.8}, "PBEsol against HSE06": {"on_each_member's_sign": {"agree": 2, "disagree": 0}, "on_each_pair's_order": {"agree": 1, "disagree": 0}, "mean_difference": 5.38, "mean_absolute_difference_as_percent_of_the_mean_size": 27.3, "mean_absolute_difference_in_changes_between_members_as_percent_of_their_mean_size": 26.3}}}, {"quantity": "the principal hyperfine coupling of ¹⁷O, for the shell and along the axis where it's largest in HSE06, in MHz", "methods_and_checks": ["These are calculated by DFT in VASP, in HSE06, a dielectric-dependent PBE0, r²SCAN and PBEsol, all at HSE06's static structure, with no spin–orbit coupling. Even in the hybrids, a small isotropic part can be off by tens of per cent or more for that reason, as each record's tests on radicals show. Each cell has one k-point. For the same spin density a coupling goes as 1/S. Against measured couplings, HSE06's median error in size was 7% for nuclei other than transition-metal guests' own, which passed our check, and 39% for those, which missed it: d³ and d⁵ ions were too small, and the d⁷ and d⁸ ions of Co, Ni and Cu too large."], "members": [{"member": "Ga_Al, S = 1/2", "HSE06": -299.0, "DD-PBE0": -317.0, "r²SCAN": -309.0, "PBEsol": -193.0}, {"member": "Zn_Al, S = 1", "HSE06": -148.0, "DD-PBE0": -157.0, "r²SCAN": -154.0, "PBEsol": -101.0}], "agreement": {"margin": 1.0, "all methods": {"on_each_member's_sign": {"agree": 2, "disagree": 0}, "on_each_pair's_order": {"agree": 1, "disagree": 0}}, "DD-PBE0 against HSE06": {"on_each_member's_sign": {"agree": 2, "disagree": 0}, "on_each_pair's_order": {"agree": 1, "disagree": 0}, "mean_difference": -13.5, "mean_absolute_difference_as_percent_of_the_mean_size": 6.0, "mean_absolute_difference_in_changes_between_members_as_percent_of_their_mean_size": 6.0}, "r²SCAN against HSE06": {"on_each_member's_sign": {"agree": 2, "disagree": 0}, "on_each_pair's_order": {"agree": 1, "disagree": 0}, "mean_difference": -8.0, "mean_absolute_difference_as_percent_of_the_mean_size": 3.6, "mean_absolute_difference_in_changes_between_members_as_percent_of_their_mean_size": 2.6}, "PBEsol against HSE06": {"on_each_member's_sign": {"agree": 2, "disagree": 0}, "on_each_pair's_order": {"agree": 1, "disagree": 0}, "mean_difference": 76.5, "mean_absolute_difference_as_percent_of_the_mean_size": 34.2, "mean_absolute_difference_in_changes_between_members_as_percent_of_their_mean_size": 39.1}}}]}